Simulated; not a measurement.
{"material": "I4/m Ti₅Te₄(110) on F-43m BN(110)", "family": "metals on semiconductors and insulators", "design": {"substrate": "BN F-43m", "film": "Ti5Te4", "fit": 1}, "method": "One abrupt interface between two stoichiometric slabs in vacuum, at 0 K, with the film strained to the substrate. Indices are on the axes of each space group's standard setting. Each crystal was relaxed beforehand in r²SCAN+rVV10 in VASP. The learned potential PET-MAD ranked its faces and endings, and with D3 chose the arrangement, and but for magnetic metals and some other magnets set the film's thinning and inner displacements and each slab's far face, which DFT holds as they are. r²SCAN+rVV10 in our DFT code (PAW, 480 eV, dipole correction) relaxed up to 6 Å on each side of the interface, and the same atoms of each slab alone, for up to three pairs of endings. The values are those of the pair with the highest work of separation less the cost of its two cuts, which is the potential's less what the bare slabs gain in DFT. Band edges are those of the unstrained bulk crystals in HSE06, plus any spin–orbit shift from r²SCAN in VASP, lined up by the atoms' potentials in each slab's middle, and followed to the interface along any field there.", "check_against_measurements": {"summary": "The barriers were compared with published measurements on 249 pairs, whatever face was measured and with a pair's two barriers related by its measured gap, and were 0.45 eV off for electrons and 0.53 for holes (root mean square), with the largest misses on wide gaps. Their differences between two substrates under one metal beat predicting none, though for electrons only narrowly without the gaps of over 5 eV, but those between two metals on one substrate didn't: they were 0.44 eV off against 0.38, though 70% of those measured at 0.2 eV or more had the right sign. The works were compared with those of 62 pairs, mostly from liquid drops on ceramics or glass and then raised by 28% (the median by which the solid metals' calculated surface energies exceed their liquids' measured surface tensions), and were 0.76 J/m² too high on average, most of all on nitrides, SiC and diamond, and their differences were worse than predicting none (1.04 against 0.54 J/m²). The dipole is unchecked. Where two metals' barriers were calculated to differ by 0.65 eV or more, the measured difference was typically a third of that, so a ranking of metals is the calculation's, and may not hold in real contacts. The 25 electron barriers that were calculated at 0.6 eV or less, with 1.5 eV or more for holes, were 0.5 eV too low on average. About a fifth of the library was added after this comparison: most of its magnets, ordered alloys and semimetals, every crystal of over 24 atoms, and those with Pr, Nd or a noble gas. Eleven electron barriers with those metals, seven of them Cr's, were then 0.77 eV off, or 0.43 without Cr on BN, which was 2.2 eV too low. Three more were stopped unfinished.", "properties": {"electron barrier": {"bar": "missed, with an error in a change of substrate of 0.63 eV, against a bar of 0.40 and 1.31 for predicting no change", "least_change_taken_as_resolved": "0.65 eV"}, "hole barrier": {"bar": "missed, with an error in a change of substrate of 0.80 eV, against a bar of 0.40 and 1.71 for predicting no change", "least_change_taken_as_resolved": "0.8 eV"}}, "failed": {"a barrier's change between two metals on one substrate": "an error of 0.44 eV, against a bar of 0.40 and 0.38 for predicting no change", "work of separation": "an error in a change of 1.04 J/m², against a bar of 0.45 and 0.54 for predicting no change"}}, "known_limit": "Against measurements of liquid metals on crystals with a gap, this method's works of separation did worse than predicting no change. They are those of ideal, clean faces, and can be many times the measured ones, above all on diamond, SiC and nitrides. Our DFT code often warns that a k-mesh, which is shifted off Γ, lacks the crystal's symmetry. For 107 bulk crystals with that warning, the HSE06 gaps were within 0.1 eV of VASP's. Its effect on the slabs is untested.", "warnings": ["Nothing tests how far the two crystals would react in time, or whether this interface could be grown. Other faces, endings or oxygen contents can give very different values."], "substrate": {"formula": "BN", "space_group": "F-43m", "lattice_lengths_A": [3.611, 3.611, 3.611], "face": "(110)", "cells_in_the_ending": 1, "outer_planes_before_relaxing": "BN, BN at 1.3 Å, BN at 2.6 Å", "on_the_relaxed_bare_face": "each element's outermost atom lies at a depth of 0.0 Å for N and 0.2 Å for B", "hse06_gap_eV": 5.79, "r2scan_rvv10_gap_without_spin_orbit_coupling_eV": 4.96, "spin_orbit_coupling_included": false, "bare_ionisation_energy_eV": 7.96, "bare_electron_affinity_eV": 2.17}, "film": {"formula": "Ti5Te4", "space_group": "I4/m", "lattice_lengths_A": [10.152, 10.152, 3.738], "face": "(110)", "cells_in_the_ending": 1, "outer_planes_before_relaxing": "TiTe, Te at 0.8 Å, Ti at 2.0 Å, Ti at 2.4 Å", "on_the_relaxed_bare_face": "each element's outermost atom lies at a depth of 0.0 Å for Te and 0.6 Å for Ti", "note": "The lattice lengths are the unstrained crystal's, and the bare levels the strained film's.", "bare_work_function_eV": 3.83}, "fit": "3 cells of Ti₅Te₄(110) on 9 of BN(110), with [1-11] along [1-10], in 83.0 Å² and 252 atoms; the film is strained by +4.0% and −0.9% in the plane and −0.8% along its normal", "values": {"electron_barrier_eV": 2.32, "hole_barrier_eV": 3.47, "work_of_separation_J_per_m2": 0.68, "shortest_distance_across_A": 2.19, "interface_dipole_eV": -0.66}, "standard_errors": {}, "definitions": {"electron_barrier_eV": "The substrate's conduction edge less the Fermi level.", "hole_barrier_eV": "The Fermi level less the substrate's valence edge.", "work_of_separation_J_per_m2": "The energy to part the interface into two relaxed slabs, with the film still strained.", "shortest_distance_across_A": "The shortest distance between an atom of the substrate and one of the film.", "interface_dipole_eV": "How far joining raises the film's levels against the substrate's, from where a common vacuum level puts them."}, "search": ["the learned potential PET-MAD, with D3's dispersion, relaxed 32 placings, and has a work of separation of 0.87 J/m² for this one", "BN ends, before relaxing and in one cell of its face, in BN, BN at 1.3 Å, BN at 2.6 Å", "Ti₅Te₄ ends, before relaxing and in one cell of its face, in TiTe, Te at 0.8 Å, Ti at 2.0 Å, Ti at 2.4 Å"], "other_endings": [], "bonding": "shortest distance across 2.19 Å (Ti–N, the film's atom first); contacts within 1.17 times their covalent radii and 0.7 Å of both atoms' shortest: Ti–N 6.0 per nm² at 2.19–2.58 Å, Ti–B 2.4 per nm² at 2.29–2.53 Å", "structure": {"cell_A": [[-7.659, 0.0, 0.0], [-2.553, -10.832, 0.0], [0.0, 0.0, 40.32]], "symbols": "B N B N B N B N B N B N B N B N B N B N B N B N B N B N B N B N B N B N B N B N B N B N B N B N B N B N B N B N B N B N B N B N B N B N B N B N B N B N B N B N B N B N B N B N B N B N B N B N B N B N B N B N B N B N B N B N B N B N B N B N B N B N B N B N B N B N B N B N B N B N B N B N B N B N B N B N B N B N B N B N B N B N B N B N B N B N B N B N B N B N B N B N B N B N B N B N B N B N B N Te Ti Te Ti Ti Ti Te Ti Te Te Ti Te Ti Ti Ti Te Ti Te Te Ti Te Ti Ti Ti Te Ti Te Te Ti Te Ti Ti Ti Te Ti Te Te Ti Te Ti Ti Ti Te Ti Te Te Ti Te Ti Ti Ti Te Ti Te", "substrate_atoms": 198, "positions_from_the_learned_potential_A": [[-7.66, -3.8, 6.98], [-6.38, -4.46, 6.76], [-6.38, -5.42, 7.98], [-7.66, -6.3, 8.0], [-7.66, -7.22, 9.32], [-6.38, -4.51, 9.3], [-6.38, -5.42, 10.57], [-7.66, -6.32, 10.57], [-7.66, -3.61, 11.85], [-6.38, -4.51, 11.85], [-6.38, -5.42, 13.13], [-7.66, -6.32, 13.13], [-7.66, -7.22, 14.4], [-6.38, -4.51, 14.4], [-6.38, -5.42, 15.68], [-7.66, -6.32, 15.68], [-7.66, -7.21, 16.93], [-6.38, -4.51, 16.96], [-6.37, -5.4, 18.25], [-7.65, -6.28, 18.26], [-7.67, -7.35, 19.31], [-6.37, -4.46, 19.49], [-7.66, -0.19, 6.98], [-6.38, -0.85, 6.76], [-6.38, -1.81, 7.98], [-7.66, -2.69, 8.0], [-7.66, -3.61, 9.32], [-6.38, -0.9, 9.3], [-6.38, -1.81, 10.57], [-7.66, -2.71, 10.57], [-7.66, -0.0, 11.85], [-6.38, -0.9, 11.85], [-6.38, -1.81, 13.13], [-7.66, -2.71, 13.13], [-7.66, -3.61, 14.4], [-6.38, -0.9, 14.4], [-6.38, -1.81, 15.68], [-7.66, -2.71, 15.68], [-7.66, -3.61, 16.94], [-6.38, -0.9, 16.95], [-6.37, -1.81, 18.22], [-7.65, -2.67, 18.27], [-7.67, -3.74, 19.35], [-6.33, -0.85, 19.48], [-5.11, -3.8, 6.98], [-3.83, -4.46, 6.76], [-3.83, -5.42, 7.98], [-5.11, -6.3, 8.0], [-5.11, -7.22, 9.32], [-3.83, -4.51, 9.3], [-3.83, -5.42, 10.57], [-5.11, -6.32, 10.57], [-5.11, -3.61, 11.85], [-3.83, -4.51, 11.85], [-3.83, -5.42, 13.13], [-5.11, -6.32, 13.13], [-5.11, -7.22, 14.4], [-3.83, -4.51, 14.4], [-3.83, -5.42, 15.68], [-5.11, -6.32, 15.68], [-5.1, -7.22, 16.92], [-3.83, -4.51, 16.96], [-3.85, -5.41, 18.26], [-5.11, -6.3, 18.25], [-5.09, -7.38, 19.28], [-3.86, -4.47, 19.52], [-5.11, -0.19, 6.98], [-3.83, -0.85, 6.76], [-3.83, -1.81, 7.98], [-5.11, -2.69, 8.0], [-5.11, -3.61, 9.32], [-3.83, -0.9, 9.3], [-3.83, -1.81, 10.57], [-5.11, -2.71, 10.57], [-5.11, -0.0, 11.85], [-3.83, -0.9, 11.85], [-3.83, -1.81, 13.13], [-5.11, -2.71, 13.13], [-5.11, -3.61, 14.4], [-3.83, -0.9, 14.4], [-3.83, -1.81, 15.68], [-5.11, -2.71, 15.68], [-5.1, -3.61, 16.93], [-3.83, -0.9, 16.96], [-3.83, -1.81, 18.22], [-5.1, -2.67, 18.23], [-5.1, -3.63, 19.41], [-3.84, -0.84, 19.53], [-7.66, -7.41, 6.98], [-6.38, -8.07, 6.76], [-6.38, -9.03, 7.98], [-7.66, -9.91, 8.0], [-5.11, -0.0, 9.32], [-6.38, -8.13, 9.3], [-6.38, -9.03, 10.57], [-7.66, -9.93, 10.57], [-7.66, -7.22, 11.85], [-6.38, -8.12, 11.85], [-6.38, -9.03, 13.13], [-7.66, -9.93, 13.13], [-5.11, 0.0, 14.4], [-6.38, -8.12, 14.4], [-6.38, -9.03, 15.68], [-7.66, -9.93, 15.68], [-5.1, -0.0, 16.91], [-6.38, -8.12, 16.96], [-6.38, -9.02, 18.25], [-7.64, -9.88, 18.25], [-5.09, -0.12, 19.26], [-6.38, -8.06, 19.56], [-2.55, -3.8, 6.98], [-1.28, -4.46, 6.76], [-8.94, -5.42, 7.98], [-2.55, -6.3, 8.0], [-2.55, -7.22, 9.32], [-1.28, -4.51, 9.3], [-8.94, -5.42, 10.57], [-2.55, -6.32, 10.57], [-2.55, -3.61, 11.85], [-1.28, -4.51, 11.85], [-8.94, -5.42, 13.13], [-2.55, -6.32, 13.13], [-2.55, -7.22, 14.4], [-1.28, -4.51, 14.4], [-1.28, -5.42, 15.68], [-2.55, -6.32, 15.68], [-2.56, -7.22, 16.92], [-1.28, -4.51, 16.96], [-1.28, -5.41, 18.25], [-2.56, -6.28, 18.25], [-2.55, -7.39, 19.24], [-1.29, -4.44, 19.48], [-2.55, -0.19, 6.98], [-1.28, -0.85, 6.76], [-1.28, -1.81, 7.98], [-2.55, -2.69, 8.0], [-2.55, -3.61, 9.32], [-1.28, -0.9, 9.3], [-1.28, -1.81, 10.57], [-2.55, -2.71, 10.57], [-2.55, -0.0, 11.85], [-1.28, -0.9, 11.85], [-1.28, -1.81, 13.13], [-2.55, -2.71, 13.13], [-2.55, -3.61, 14.4], [-1.28, -0.9, 14.4], [-1.28, -1.81, 15.68], [-2.55, -2.71, 15.68], [-2.55, -3.62, 16.92], [-1.28, -0.91, 16.96], [-1.27, -1.81, 18.25], [-2.56, -2.68, 18.27], [-2.57, -3.8, 19.3], [-1.26, -0.83, 19.5], [-5.11, -7.41, 6.98], [-3.83, -8.07, 6.76], [-3.83, -9.03, 7.98], [-5.11, -9.91, 8.0], [-2.55, -0.0, 9.32], [-3.83, -8.13, 9.3], [-3.83, -9.03, 10.57], [-5.11, -9.93, 10.57], [-5.11, -7.22, 11.85], [-3.83, -8.12, 11.85], [-3.83, -9.03, 13.13], [-5.11, -9.93, 13.13], [-2.55, 0.0, 14.4], [-3.83, -8.12, 14.4], [-3.83, -9.03, 15.68], [-5.11, -9.93, 15.68], [-2.56, -0.01, 16.92], [-3.83, -8.13, 16.95], [-3.82, -9.03, 18.25], [-5.11, -9.9, 18.27], [-2.53, -0.16, 19.29], [-3.82, -8.06, 19.48], [-2.55, -7.41, 6.98], [-8.94, -8.07, 6.76], [-8.94, -9.03, 7.98], [-2.55, -9.91, 8.0], [-7.66, -0.0, 9.32], [-8.94, -8.13, 9.3], [-8.94, -9.03, 10.57], [-2.55, -9.93, 10.57], [-2.55, -7.22, 11.85], [-8.94, -8.12, 11.85], [-8.94, -9.03, 13.13], [-2.55, -9.93, 13.13], [-7.66, 0.0, 14.4], [-8.94, -8.12, 14.4], [-8.94, -9.03, 15.68], [-2.55, -9.93, 15.68], [-0.0, -0.01, 16.92], [-8.93, -8.12, 16.94], [-8.93, -9.01, 18.22], [-2.54, -9.91, 18.26], [-7.64, -0.16, 19.28], [-8.94, -8.05, 19.43], [-4.55, -5.03, 33.56], [-6.93, -6.36, 32.99], [-9.37, -7.68, 32.78], [-4.18, -7.03, 31.64], [-6.06, -4.66, 31.08], [-8.81, -5.91, 30.7], [-3.64, -5.25, 29.58], [-6.08, -6.57, 29.0], [-8.52, -7.88, 28.76], [-4.96, -6.84, 26.46], [-7.41, -8.15, 26.22], [-8.98, -5.88, 25.7], [-3.81, -5.18, 24.54], [-6.49, -6.45, 24.11], [-9.23, -7.69, 23.64], [-4.1, -6.96, 22.46], [-5.46, -4.57, 21.44], [-8.0, -6.06, 21.79], [-5.4, -8.64, 33.56], [-7.78, -9.97, 32.99], [-7.66, -0.46, 32.78], [-5.03, -10.64, 31.64], [-6.91, -8.27, 31.08], [-9.66, -9.52, 30.7], [-4.49, -8.87, 29.58], [-6.93, -10.18, 29.0], [-6.82, -0.66, 28.76], [-5.82, -10.45, 26.46], [-5.71, -0.93, 26.22], [-9.84, -9.48, 25.64], [-4.73, -8.8, 24.47], [-7.39, -10.11, 24.09], [-7.62, -0.51, 23.63], [-5.04, -10.67, 22.44], [-6.48, -8.36, 21.96], [-8.95, -9.72, 21.79], [-3.7, -1.42, 33.56], [-6.08, -2.75, 32.99], [-8.51, -4.07, 32.78], [-3.33, -3.42, 31.64], [-5.2, -1.05, 31.08], [-7.96, -2.3, 30.7], [-2.78, -1.64, 29.58], [-5.22, -2.96, 29.0], [-7.67, -4.27, 28.76], [-4.11, -3.23, 26.46], [-6.56, -4.54, 26.22], [-8.12, -2.25, 25.68], [-2.99, -1.58, 24.55], [-5.68, -2.86, 24.04], [-8.44, -4.12, 23.7], [-3.23, -3.38, 22.51], [-4.96, -1.41, 21.41], [-7.43, -2.53, 21.76]], "relaxed_positions_A": [[-7.66, -3.8, 6.98], [-6.38, -4.46, 6.76], [-6.38, -5.42, 7.98], [-7.66, -6.3, 8.0], [-7.66, -7.22, 9.32], [-6.38, -4.51, 9.3], [-6.38, -5.42, 10.57], [-7.66, -6.32, 10.57], [-7.66, -3.61, 11.85], [-6.38, -4.51, 11.85], [-6.38, -5.42, 13.13], [-7.66, -6.32, 13.13], [-7.66, -7.22, 14.4], [-6.38, -4.51, 14.4], [-6.38, -5.42, 15.68], [-7.66, -6.32, 15.68], [-7.66, -7.22, 16.95], [-6.38, -4.52, 16.96], [-6.38, -5.42, 18.28], [-7.66, -6.3, 18.26], [-7.69, -7.34, 19.39], [-6.37, -4.48, 19.49], [-7.66, -0.19, 6.98], [-6.38, -0.85, 6.76], [-6.38, -1.81, 7.98], [-7.66, -2.69, 8.0], [-7.66, -3.61, 9.32], [-6.38, -0.9, 9.3], [-6.38, -1.81, 10.57], [-7.66, -2.71, 10.57], [-7.66, 0.0, 11.85], [-6.38, -0.9, 11.85], [-6.38, -1.81, 13.13], [-7.66, -2.71, 13.13], [-7.66, -3.61, 14.4], [-6.38, -0.9, 14.4], [-6.38, -1.81, 15.68], [-7.66, -2.71, 15.68], [-7.66, -3.62, 16.95], [-6.38, -0.9, 16.94], [-6.37, -1.82, 18.24], [-7.65, -2.7, 18.25], [-7.67, -3.73, 19.4], [-6.34, -0.87, 19.46], [-5.11, -3.8, 6.98], [-3.83, -4.46, 6.76], [-3.83, -5.42, 7.98], [-5.11, -6.3, 8.0], [-5.11, -7.22, 9.32], [-3.83, -4.51, 9.3], [-3.83, -5.42, 10.57], [-5.11, -6.32, 10.57], [-5.11, -3.61, 11.85], [-3.83, -4.51, 11.85], [-3.83, -5.42, 13.13], [-5.11, -6.32, 13.13], [-5.11, -7.22, 14.4], [-3.83, -4.51, 14.4], [-3.83, -5.42, 15.68], [-5.11, -6.32, 15.68], [-5.11, -7.23, 16.95], [-3.83, -4.52, 16.95], [-3.85, -5.42, 18.28], [-5.11, -6.31, 18.26], [-5.1, -7.39, 19.33], [-3.85, -4.49, 19.51], [-5.11, -0.19, 6.98], [-3.83, -0.85, 6.76], [-3.83, -1.81, 7.98], [-5.11, -2.69, 8.0], [-5.11, -3.61, 9.32], [-3.83, -0.9, 9.3], [-3.83, -1.81, 10.57], [-5.11, -2.71, 10.57], [-5.11, 0.0, 11.85], [-3.83, -0.9, 11.85], [-3.83, -1.81, 13.13], [-5.11, -2.71, 13.13], [-5.11, -3.61, 14.4], [-3.83, -0.9, 14.4], [-3.83, -1.81, 15.68], [-5.11, -2.71, 15.68], [-5.11, -3.62, 16.95], [-3.83, -0.9, 16.95], [-3.84, -1.82, 18.25], [-5.1, -2.69, 18.23], [-5.1, -3.63, 19.46], [-3.84, -0.86, 19.52], [-7.66, -7.41, 6.98], [-6.38, -8.07, 6.76], [-6.38, -9.03, 7.98], [-7.66, -9.91, 8.0], [-5.11, -0.0, 9.32], [-6.38, -8.13, 9.3], [-6.38, -9.03, 10.57], [-7.66, -9.93, 10.57], [-7.66, -7.22, 11.85], [-6.38, -8.12, 11.85], [-6.38, -9.03, 13.13], [-7.66, -9.93, 13.13], [-5.11, 0.0, 14.4], [-6.38, -8.12, 14.4], [-6.38, -9.03, 15.68], [-7.66, -9.93, 15.68], [-5.1, -0.0, 16.93], [-6.38, -8.13, 16.96], [-6.38, -9.03, 18.27], [-7.65, -9.9, 18.24], [-5.1, -0.12, 19.29], [-6.38, -8.09, 19.54], [-2.55, -3.8, 6.98], [-1.28, -4.46, 6.76], [-8.94, -5.42, 7.98], [-2.55, -6.3, 8.0], [-2.55, -7.22, 9.32], [-1.28, -4.51, 9.3], [-8.94, -5.42, 10.57], [-2.55, -6.32, 10.57], [-2.55, -3.61, 11.85], [-1.28, -4.51, 11.85], [-8.94, -5.42, 13.13], [-2.55, -6.32, 13.13], [-2.55, -7.22, 14.4], [-1.28, -4.51, 14.4], [-1.28, -5.42, 15.68], [-2.55, -6.32, 15.68], [-2.56, -7.23, 16.94], [-1.28, -4.52, 16.95], [-1.28, -5.42, 18.28], [-2.56, -6.3, 18.25], [-2.56, -7.41, 19.26], [-1.29, -4.46, 19.48], [-2.55, -0.19, 6.98], [-1.28, -0.85, 6.76], [-1.28, -1.81, 7.98], [-2.55, -2.69, 8.0], [-2.55, -3.61, 9.32], [-1.28, -0.9, 9.3], [-1.28, -1.81, 10.57], [-2.55, -2.71, 10.57], [-2.55, 0.0, 11.85], [-1.28, -0.9, 11.85], [-1.28, -1.81, 13.13], [-2.55, -2.71, 13.13], [-2.55, -3.61, 14.4], [-1.28, -0.9, 14.4], [-1.28, -1.81, 15.68], [-2.55, -2.71, 15.68], [-2.56, -3.63, 16.94], [-1.28, -0.91, 16.95], [-1.27, -1.83, 18.27], [-2.56, -2.7, 18.27], [-2.57, -3.81, 19.31], [-1.26, -0.85, 19.49], [-5.11, -7.41, 6.98], [-3.83, -8.07, 6.76], [-3.83, -9.03, 7.98], [-5.11, -9.91, 8.0], [-2.55, -0.0, 9.32], [-3.83, -8.13, 9.3], [-3.83, -9.03, 10.57], [-5.11, -9.93, 10.57], [-5.11, -7.22, 11.85], [-3.83, -8.12, 11.85], [-3.83, -9.03, 13.13], [-5.11, -9.93, 13.13], [-2.55, 0.0, 14.4], [-3.83, -8.12, 14.4], [-3.83, -9.03, 15.68], [-5.11, -9.93, 15.68], [-2.55, -0.01, 16.94], [-3.83, -8.13, 16.95], [-3.83, -9.04, 18.27], [-5.11, -9.93, 18.26], [-2.54, -0.18, 19.32], [-3.83, -8.09, 19.48], [-2.55, -7.41, 6.98], [-8.94, -8.07, 6.76], [-8.94, -9.03, 7.98], [-2.55, -9.91, 8.0], [-7.66, -0.0, 9.32], [-8.94, -8.13, 9.3], [-8.94, -9.03, 10.57], [-2.55, -9.93, 10.57], [-2.55, -7.22, 11.85], [-8.94, -8.12, 11.85], [-8.94, -9.03, 13.13], [-2.55, -9.93, 13.13], [-7.66, 0.0, 14.4], [-8.94, -8.12, 14.4], [-8.94, -9.03, 15.68], [-2.55, -9.93, 15.68], [-0.0, -0.01, 16.94], [-8.94, -8.13, 16.94], [-8.94, -9.02, 18.25], [-2.55, -9.93, 18.25], [-7.65, -0.17, 19.31], [-8.96, -8.07, 19.43], [-4.57, -5.07, 33.56], [-6.95, -6.4, 32.99], [-9.39, -7.72, 32.78], [-4.2, -7.07, 31.64], [-6.08, -4.7, 31.08], [-8.83, -5.94, 30.7], [-3.66, -5.29, 29.57], [-6.1, -6.61, 28.99], [-8.54, -7.92, 28.75], [-4.99, -6.88, 26.45], [-7.43, -8.18, 26.22], [-8.99, -5.93, 25.67], [-3.83, -5.24, 24.52], [-6.5, -6.44, 24.08], [-9.32, -7.71, 23.62], [-4.12, -7.0, 22.46], [-5.49, -4.61, 21.49], [-8.0, -6.14, 21.76], [-5.42, -8.68, 33.56], [-7.8, -10.01, 32.99], [-7.68, -0.5, 32.78], [-5.05, -10.68, 31.64], [-6.93, -8.31, 31.08], [-9.68, -9.55, 30.7], [-4.51, -8.9, 29.57], [-6.95, -10.22, 28.99], [-6.84, -0.7, 28.75], [-5.84, -10.49, 26.45], [-5.73, -0.96, 26.22], [-9.84, -9.52, 25.61], [-4.69, -8.83, 24.48], [-7.41, -10.21, 24.08], [-7.6, -0.54, 23.57], [-5.05, -10.69, 22.47], [-6.44, -8.4, 21.84], [-8.9, -9.74, 21.79], [-3.72, -1.46, 33.56], [-6.1, -2.79, 32.99], [-8.54, -4.11, 32.78], [-3.35, -3.46, 31.64], [-5.23, -1.09, 31.08], [-7.98, -2.33, 30.7], [-2.81, -1.68, 29.57], [-5.25, -3.0, 28.99], [-7.69, -4.31, 28.75], [-4.13, -3.27, 26.45], [-6.58, -4.57, 26.22], [-8.13, -2.29, 25.62], [-3.04, -1.6, 24.54], [-5.71, -2.91, 23.99], [-8.43, -4.2, 23.66], [-3.24, -3.42, 22.52], [-4.97, -1.5, 21.41], [-7.45, -2.59, 21.73]], "largest_force_eV_per_A": 0.051}, "run_times": ["structure search with the learned potential PET-MAD and D3 (252 atoms): 1,350 s on 16 vCPUs (AMD EPYC).", "r²SCAN+rVV10 potentials and edges of a bulk crystal in our DFT code (2 atoms): 5 s on 16 vCPUs (AMD EPYC).", "HSE06 band edges of a bulk crystal in our DFT code (2 atoms): 6 s on 16 vCPUs (AMD EPYC).", "r²SCAN+rVV10 relaxation of a slab in our DFT code, 4 runs (54 to 252 atoms): 42 to 1,510 s each on 16 vCPUs (AMD EPYC, Intel Xeon).", "r²SCAN+rVV10 single point of a slab in our DFT code, 3 runs (54 to 252 atoms): 54 to 384 s each on 16 vCPUs (AMD EPYC)."]}